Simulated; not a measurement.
{"property": "binding of a point defect to a dislocation", "host": "Mo", "host_structure": "bcc", "dislocation": "1/2⟨111⟩ 71° mixed dislocation", "burgers_vector": "1/2⟨111⟩, 2.71 Å long", "line": "⟨111⟩", "glide_plane": "{110}", "defect": "interstitial S", "series": ["Interstitials at the 1/2⟨111⟩ 71° mixed dislocation in Mo, by defect", "Interstitial S at the dislocations of Mo, by dislocation", "Interstitial S at the 1/2⟨111⟩ 71° mixed dislocation in bcc elements, by host"], "definition": "The defect's energy in the perfect crystal less that at its best place found at the core, each over the same cell without it, so that a positive value means attraction. The defect is defined by the atoms added and removed, and may take any shape.", "cell": "A periodic cell of 609 atoms, 8.1 Å long along the line, has two straight dislocations of opposite sign. Each lies 22 Å from the nearest other, and the cell was strained to cancel its mean normal stresses across the line, which leaves shear stresses of up to 0.6 GPa. One dislocation takes the defect.", "method": "Plane-wave PAW DFT in our DFT code, at 0 K, with no vibrations or spin–orbit coupling. Every run has a cutoff of 330 eV (the middle of its fade, and below the program's default for many elements) and Gaussian smearing of 0.25 eV. PBEsol relaxed the structures, at its own lattice. The values in r²SCAN and RPBE are single points on those, scaled to each one's own volume. Each supercell's energy follows our DFT code's search for lower electronic states, magnetic ones included. The reference is a perfect supercell of 216 atoms with the same length along the line. Forces are under 0.02 eV/Å, with the atoms over 11 Å across the line from the defect held, on a 1×1×2 k-mesh that is shifted by a quarter step. Half-shifted meshes of 2×2×8 and 3×3×8 in the two cells, run from the same moments with no new search, change PBEsol's binding by -0.07 eV, which is added to each method's value. They also decide between places within 0.08 eV.", "search": "At the core the learned potential PET-MAD made 88 relaxations, from unlike hollows and other places and from random leaps. DFT relaxed 1 structures: the lowest of those. The perfect crystal was searched likewise, with 2 in DFT.", "known_errors": "This kind of calculation narrowly missed its check against measurements. r²SCAN gave 9 of 13 bindings within a factor of 1.5 (median error 18%), while H in Al, N in Fe, O in Ta and Ag in Al were 36 to 70% too weak. Differences between like cases had 13 of 16 signs right, but a median error of 53%, where 50% was allowed. That covers only the hosts Al, Fe, Ni, Cu, Ag, Ta and W. In a test with embedded-atom potentials, this cell bound a vacancy 9% more strongly in W and 9% more strongly in Fe than a cell over twice as wide. In 5 DFT repeats, a line at least half as long again changed the binding by 0.015 eV (3%) on average. In 11 random cases, a search twice as wide and from another seed changed none by over 0.03 eV (3%). On nine bindings in Al, Cu, Mo and W, eight of them in smaller cells, r²SCAN in VASP differed by 0.012 eV (2%) on average, and by at most 0.035 eV (9%). On 27 in Al, Nb and Ta it differed by 0.029 eV (4%) on average, and most for Fe, whose moments differed too: by 0.12 eV (14%) in Ta, and by 0.23 eV in Nb, where our DFT code found no binding. In 58 tests of r²SCAN, PBEsol and RPBE on small cells, these settings gave forces within 0.5% of those at 600 eV with the default cores.", "binding_energy_eV": {"PBEsol": 4.75, "r²SCAN": 4.81, "RPBE": 4.45}, "agreement": "All find attraction. They span 0.36 eV, or 8% of their mean size.", "structures_in_PBEsol": {"about": "Of the main states. Atoms are given in Å from the guest, with z along the line, and at the core y normal to {110}. The crystal's nearest neighbours are 2.71 Å apart. An interstitial's clean site is the six nearest atoms of the clean cell. A Löwdin charge depends on its basis, and suits only a comparison of the two places.", "clean_core": {"atoms_unlike_the_crystal's_by_common_neighbour_analysis_in_2.71_ang_of_line": {"other": 4}}, "at_the_core": {"ang_from_the_core's_middle": 1.5, "side": "away from the extra half-plane (stretched)", "clean_site's_Voronoi_volume_percent_over_the_crystal's": 6.3, "nearest_atoms": "6 Mo at 2.26–2.51 Å", "host_atoms_that_moved_over_0.3_bonds": 0, "Lowdin_charge_e": 0.11, "moment_added_to_the_cell_muB": 0.0, "atoms": ["S 0.00 0.00 0.00", "Mo 2.20 0.33 -0.36", "Mo -1.89 0.36 1.30", "Mo -1.69 0.34 -1.60", "Mo -1.13 -2.09 -0.01", "Mo 0.07 2.40 0.39", "Mo 1.25 -2.03 0.81", "Mo 1.78 0.37 2.42", "Mo 1.24 -2.01 -1.91", "Mo 0.11 2.45 -2.34", "Mo -1.09 -2.04 2.70", "Mo 1.73 0.40 -3.10", "Mo -1.07 -2.04 -2.74", "Mo -2.75 2.57 -0.61", "Mo 0.07 2.42 3.11", "Mo -3.47 -1.85 -0.83"]}, "in_the_perfect_crystal": {"nearest_atoms": "6 Mo at 2.14–2.28 Å", "host_atoms_that_moved_over_0.3_bonds": 0, "Lowdin_charge_e": 0.3, "moment_added_to_the_cell_muB": 0.0, "atoms": ["S 0.00 0.00 0.00", "Mo -0.88 -1.53 -1.21", "Mo 0.88 1.53 1.21", "Mo 0.68 1.17 -1.83", "Mo -0.68 -1.17 1.83", "Mo 1.98 -1.14 0.00", "Mo -1.98 1.14 0.00", "Mo 1.95 -1.09 2.73", "Mo -1.95 1.09 -2.73", "Mo 1.92 -1.14 -2.73", "Mo -1.92 1.14 2.73", "Mo 3.23 1.14 -0.88", "Mo -3.24 -1.14 0.88", "Mo 0.63 -3.38 0.87", "Mo -0.63 3.38 -0.87", "Mo 0.65 1.12 3.69", "Mo -0.65 -1.12 -3.69", "Mo 3.30 1.13 1.86", "Mo -3.30 -1.13 -1.86", "Mo 0.68 -3.42 -1.86", "Mo -0.68 3.42 1.86", "Mo 1.99 3.44 -0.01", "Mo -1.99 -3.44 0.01"]}}, "run_times": ["PBEsol relaxation of the host alone in the dipole's cell, with a search for lower electronic states, in our DFT code (609 atoms): 175 s on one H200.", "a search of a defect's sites and shapes, with the learned potential PET-MAD, 2 runs (216 to 609 atoms): 172 to 667 s each on 16 vCPUs (AMD EPYC, Intel Xeon).", "PBEsol relaxation of the defect in the dipole's cell, with a search for lower electronic states, in our DFT code (610 atoms): 177 s on one H100.", "PBEsol single point of the host alone in the dipole's cell, on a finer mesh, in our DFT code (609 atoms): 94 s on one H100.", "PBEsol single point of the defect in the dipole's cell, on a finer mesh, in our DFT code (610 atoms): 152 s on one H100.", "r²SCAN single point of the defect in the dipole's cell, with a search for lower electronic states, in our DFT code (610 atoms): 256 s on one H100.", "r²SCAN single point of the host alone in the dipole's cell, with a search for lower electronic states, in our DFT code (609 atoms): 256 s on one H100.", "RPBE single point of the defect in the dipole's cell, with a search for lower electronic states, in our DFT code (610 atoms): 146 s on one H100.", "RPBE single point of the host alone in the dipole's cell, with a search for lower electronic states, in our DFT code (609 atoms): 140 s on one H200.", "PBEsol relaxation of the host alone in the perfect supercell, with a search for lower electronic states, in our DFT code (216 atoms): 694 s on 16 vCPUs (AMD EPYC).", "PBEsol relaxation of the defect in the perfect supercell, with a search for lower electronic states, in our DFT code, 2 runs (217 atoms): 948 to 1,017 s each on 16 vCPUs (Intel Xeon).", "PBEsol single point of the host alone in the perfect supercell, on a finer mesh, in our DFT code (216 atoms): 24 s on one H100.", "PBEsol single point of the defect in the perfect supercell, on a finer mesh, in our DFT code (217 atoms): 24 s on one H200.", "r²SCAN single point of the defect in the perfect supercell, with a search for lower electronic states, in our DFT code (217 atoms): 2,123 s on 16 vCPUs (AMD EPYC).", "r²SCAN single point of the host alone in the perfect supercell, with a search for lower electronic states, in our DFT code (216 atoms): 1,395 s on 16 vCPUs (AMD EPYC).", "RPBE single point of the defect in the perfect supercell, with a search for lower electronic states, in our DFT code (217 atoms): 945 s on 16 vCPUs (Intel Xeon).", "RPBE single point of the host alone in the perfect supercell, with a search for lower electronic states, in our DFT code (216 atoms): 748 s on 16 vCPUs (AMD EPYC)."]}